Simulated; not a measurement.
{"formula": "La2SiC", "space_group": "P1", "property": "orbital make-up of the electronic states", "method": {"name": "r²SCAN, with Löwdin's projections of the states", "program": "our DFT code", "known_error": "In our tests on 61 crystals, our DFT code and VASP agreed within 0.05 eV on a centre and 1 point on a share nine times in ten, but another choice of orbitals often changes a share by 10 to 60% of itself, and typically moves a centre by 0.1 eV, or by 0.3 for an early metal's d and 0.7 for a metal's p."}, "notes": ["Our DFT code projects the states on free atoms' orbitals, made orthogonal by Löwdin's method, and our own script averages over energy, so counts and shares are approximate.", "A shell's centre is the mean energy of the middle 80% of its filled states, over all its element's atoms, and its marks are the means around their 10% and 90% points. Its count includes its share of the bonds, so a formally empty shell has one too.", "Energies are from the Fermi level, and states are counted down to −12 eV, or −17 for La 5d, Si 3p and C 2p. A shell may have gaps between its marks, so its centre is a mean and needn't be a level. Weight in a distant band can pull a mark far out, and the centre too.", "Densities of states are of both spins, and are converged to about 5%, except beside narrow peaks and in dips. Those at the Fermi level are averaged over about 0.1 eV, so beside a steep edge they take in its tail.", "The rest of the states lies in shells that aren't named, such as most elements' outer s, or in no orbital, as between the atoms. Most metals' empty p shells aren't projected on, so their neighbours' counts and shares take in part of that weight.", "The d shell of La is wide enough to take in part of the neighbours' states, so its weight in the filled states and at the Fermi level can be too high.", "The f shell of La is empty in the free atom, so its count is mixed in from other states, and its weight in the filled states and at the Fermi level depends much on the projection."], "caution": "The crystal's structure or ground state is in some doubt; see the notes after the results.", "values": {"filled_shells": {"La 5d": {"electrons_per_atom": 2.0, "centre_eV": -2.17, "lower_mark_eV": -6.6, "upper_mark_eV": -0.3}, "La 4f": {"electrons_per_atom": 0.2, "centre_eV": -1.45, "lower_mark_eV": -5.3, "upper_mark_eV": -0.2}, "Si 3p": {"electrons_per_atom": 3.0, "centre_eV": -1.4, "lower_mark_eV": -2.3, "upper_mark_eV": -0.6}, "C 2p": {"electrons_per_atom": 3.0, "centre_eV": -4.42, "lower_mark_eV": -9.4, "upper_mark_eV": -1.9}}, "states_at_the_fermi_level_per_eV_per_atom": 0.51, "mean_states_per_eV_per_atom_in_ranges_from_the_fermi_level": {"−1.5 to 0 eV": 0.72, "−0.3 to 0 eV": 0.6, "0 to 0.3 eV": 0.48, "0 to 1.5 eV": 0.63}, "shares_at_the_fermi_level_percent": {"La 5d": 57, "C 2p": 16, "Si 3p": 13, "La 4f": 8, "the rest": 5}, "states_at_the_fermi_level_per_eV_per_atom_of_its_element": {"La 5d": 0.58, "La 4f": 0.08, "Si 3p": 0.27, "C 2p": 0.33}}, "structure": {"cell": {"a": 9.12, "b": 9.127, "c": 9.253, "alpha": 90.47, "beta": 90.35, "gamma": 90.1}, "sites": [["La", "1a", 0, 0, 0], ["La", "1a", 0.013, 0.4146, 0.8871], ["La", "1a", 0.1205, 0.0306, 0.3666], ["La", "1a", 0.1382, 0.3932, 0.4891], ["La", "1a", 0.2554, 0.7615, 0.7617], ["La", "1a", 0.2599, 0.6599, 0.1295], ["La", "1a", 0.3616, 0.2946, 0.13], ["La", "1a", 0.3891, 0.1668, 0.761], ["La", "1a", 0.5054, 0.5321, 0.5095], ["La", "1a", 0.5275, 0.9012, 0.3719], ["La", "1a", 0.6275, 0.5388, 0.8807], ["La", "1a", 0.6329, 0.9074, 1.0034], ["La", "1a", 0.7598, 0.1457, 0.623], ["La", "1a", 0.7759, 0.2711, 0.2554], ["La", "1a", 0.8961, 0.7763, 0.646], ["La", "1a", 0.8964, 0.6625, 0.2308], ["Si", "1a", 0.0781, 0.0884, 0.6959], ["Si", "1a", 0.1937, 0.7149, 0.4393], ["Si", "1a", 0.3232, 0.9733, 0.0674], ["Si", "1a", 0.4518, 0.2129, 0.4375], ["Si", "1a", 0.5709, 0.8414, 0.6918], ["Si", "1a", 0.5749, 0.596, 0.1984], ["Si", "1a", 0.6996, 0.2249, 0.9408], ["Si", "1a", 0.8286, 0.4675, 0.5647], ["C", "1a", 0.0226, 0.7124, 0.9251], ["C", "1a", 0.0523, 0.4094, 0.1774], ["C", "1a", 0.0725, 0.2722, 0.2194], ["C", "1a", 0.3273, 0.4694, 0.7452], ["C", "1a", 0.3188, 0.451, 0.8852], ["C", "1a", 0.8159, 0.9814, 0.3806], ["C", "1a", 0.8338, 0.9591, 0.2407], ["C", "1a", 0.878, 0.6874, 0.936]], "relaxed_in": "r²SCAN", "starting_structure": "a guess, made by putting other elements into another crystal's structure, and relaxing or resizing it with learned potentials"}, "ground_state": {"method": "r²SCAN", "program": "our DFT code", "energy_above_hull_meV_per_atom": 23, "magnetic_order": "none"}, "notes_on_the_results": {"notes": ["Within 1.5 eV of the Fermi level the density of states, per eV and atom and averaged over about 0.1 eV, is highest (1.00) at the lower end of that range. Within 1.5 eV of the Fermi level it is lowest (0.40) at −0.45 eV.", "The remaining notes are on the crystal's structure and ground state.", "The crystal's relaxation moved far from the starting structure."]}, "run_times": {"this_property": ["Our DFT code, r²SCAN single point with density of states (32 atoms, 4×4×4 k-mesh, 448-point k-mesh for the density of states): 15 min on 16 vCPUs (Intel Xeon)."]}}